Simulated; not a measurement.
{"what": "One H atom of 25 eV hits bare amorphous InGaZnO₄, along the normal, as an ion from a plasma would", "aimed_at": "point 1 of an evenly scattered sequence", "series": "Other records change one of the energy, the projectile, the angle, the aim and the surface.", "method": "Born–Oppenheimer dynamics on r²SCAN forces from plane-wave PAW DFT in VASP, at a cutoff of 400 eV, with the PAW files O_GW_new, Zn_GW, In_d_GW, Ga_d_GW and H_GW, the Γ point, Gaussian smearing of 0.08 eV and no dipole correction. Our script moved the atoms by velocity Verlet, with a varying time step. The slab was relaxed in r²SCAN, to forces of 0.04 eV/Å, and starts at rest, with no thermal or zero-point motion. The H arrives as a neutral atom with 25 eV far from the surface, and stands for an ion that has been neutralised on its way in. It starts spin-polarised, and the total spin is free to change. The atoms at the slab's back are on weak springs, with friction and a mass of at least 16 daltons, so that they take up the shock as a deep solid would. Atoms over 6.1 Å to the side of the first contact have a weaker friction, which takes up what would have spread sideways, unless the projectile has touched them or they're off their sites. Spin-polarised states are tried as atoms come loose. They're also tried every 70 steps while a bond is broken. If a trial's state is lower, and the atom or group that gains the moment is loose, that gets the difference back as motion, having been pulled back by too high a state. Otherwise the difference is lost. Whatever comes clear of the slab is taken out of the cell, and its energy is corrected for the rest of its way by calculating it and the slab apart. The run ends 60 fs after the last atom had 1 eV or was on its way out, or at a limit of time or steps. It goes on for up to 510 fs after the hardest collision while a halogen, or a projectile heavier than He, is driven in and most of the energy is potential, since it may then rebound. If a bond has changed, an atom other than H is over 2 Å from its place, or the slab has gained or lost an atom, it's then relaxed with its back held, which is a sudden quench.", "surface": "The slab was cut from a glass that the learned potential PET-MAD-S 1.6 quenched from the melt, and that r²SCAN+rVV10 relaxed to zero stress. Its lower part is held, and carries three split water molecules. That potential placed the water, and annealed the slab, and r²SCAN+rVV10 then chose among several forms. This is one patch of 1.2 nm² of one glass, whose sites differ from each other and from other patches'. For this impact it was repeated sideways, to 2 times the area. The cell is Ga₂₄In₂₄Zn₂₄O₁₀₂H₁₂, over 233 Å², and 11.4 Å thick. Here only 40 atoms count as its back, and the rest are free.", "known_errors": "This is one trajectory, and no yield or mean. The first collision changes smoothly with the aim and the energy, but what leaves and what damage stays can change wholly with a shift of a few tenths of an Å, as a real surface's vibrations would bring. The surface is undamaged, where one under a plasma is soon disordered. The electrons stay in their ground state, so an ion's neutralisation energy and any heating of the electrons are left out. Along the part of its path that lies no more than 1 Å outside the slab, Lindhard and Scharff's formula puts the projectile's loss to them at 3.6 eV (14% of its energy), which is only a rough guide for so slow an atom. The usual cells' sizes and frictions were tested with the learned potential NEP89 and a ZBL repulsion, on 780 impacts of Ar at 25 to 75 eV on 13 surfaces, against cells of about 800 to 1,500 atoms, which for the amorphous ones were wider but no deeper. The projectile's fate was the same in 97%, and the energy that it kept differed by a mean 0.4% of the impact's. Where either cell lost an atom off its top, both lost as many in about 70%. The counts of broken bonds differed by 28% of their mean. This sort of impact hasn't been checked against measurements.", "doubts": ["Some of these results are doubtful; see the notes after them."], "depths": "Depths count down from the host's top, which is the highest atom of its own elements in the slab at rest, outside any loose molecule, and are negative above that. Bonds are judged by distance.", "first_atoms_near_the_line_of_flight_in_r²SCAN": [{"atom": "O", "depth_Å": 2.03, "off_the_line_by_Å": 0.86, "bonded_to": "1 Ga, 1 In and 1 Zn", "its_shortest_bond_Å": 1.86, "Bader_charge_e": -1.24}, {"atom": "Zn", "depth_Å": 2.03, "off_the_line_by_Å": 1.02, "bonded_to": "3 O", "its_shortest_bond_Å": 1.87, "Bader_charge_e": 1.23}, {"atom": "In", "depth_Å": 3.81, "off_the_line_by_Å": 1.78, "bonded_to": "5 O", "its_shortest_bond_Å": 2.11, "Bader_charge_e": 1.9}, {"atom": "O", "depth_Å": 4.96, "off_the_line_by_Å": 1.19, "bonded_to": "2 Ga and 1 In", "its_shortest_bond_Å": 1.88, "Bader_charge_e": -1.3}], "the_hardest_collision": {"about": "The step with the greatest force on the projectile, before anything had left. Its potential energy counts from the slab at rest and the projectile far away, and is a single point in each method on r²SCAN's structures.", "fs": 3.9, "depth_Å": 1.65, "nearest_atom": "O", "distance_Å": 0.93, "r²SCAN_force_eV_per_Å": 14.0, "the_projectile's_kinetic_energy_eV": 21.3, "potential_energy_eV": {"r²SCAN": 3.68, "r²SCAN+rVV10": 3.62, "PBEsol": 3.21, "RPBE": 3.83}, "the_methods'_spread": "0.62 eV, which is 2% of the impact's energy"}, "starting_structure": {"about": "36 atoms at and beneath the first contact, relaxed in r²SCAN. All places are in Cartesian Å, with x and y from the aim, and z from the host's top. The line of flight crosses x = y = 0 at z = 1.94.", "cell": [[-10.511, 10.751, 0.0], [-11.147, -10.751, 0.0], [0.0, 0.0, 25.4]], "r²SCAN_gap_on_these_k-points_eV": 2.0, "atoms": ["O 2.21 2.76 0.00", "O -2.07 -4.00 -0.42", "In 3.62 1.94 -1.18", "Ga 1.60 3.92 -1.21", "O -0.29 3.81 -1.58", "Zn 2.17 -3.83 -1.62", "O 3.87 -3.15 -1.79", "Ga -2.45 -2.99 -1.89", "O 0.25 0.82 -2.03", "Zn -0.13 -1.01 -2.03", "O -2.01 -1.23 -2.21", "O 3.04 0.37 -2.40", "Ga -0.86 2.26 -2.41", "Zn 3.28 -1.47 -2.44", "O -2.61 1.77 -2.57", "Ga -4.47 2.13 -2.59", "O 1.21 -2.29 -2.61", "O 2.87 3.57 -2.60", "O -1.14 -4.04 -2.88", "O -4.80 0.55 -3.59", "In -2.76 0.05 -3.80", "In 1.53 0.92 -3.81", "O -0.12 2.28 -4.15", "O 4.22 -1.61 -4.20", "Ga 0.74 -2.62 -4.41", "Ga 4.60 0.15 -4.69", "O 0.86 -0.82 -4.96", "Ga -0.46 3.87 -5.02", "O 3.18 1.38 -5.02", "O -0.65 -3.59 -5.27", "O -2.62 -1.07 -5.46", "O 1.97 -3.48 -5.48", "O -2.69 1.69 -5.54", "Zn -1.07 1.88 -6.76", "O 0.76 1.30 -6.80", "Ga 1.06 -0.52 -6.82"]}, "notes_on_the_results": {"doubts": ["The total energy's final error, of 0.10 eV (under 1% of the impact's energy), is over a tenth of the little that the projectile lost."]}, "run_times": ["r²SCAN relaxation in VASP, 2 runs (186 atoms): 4,363 to 9,011 s each on 32 vCPUs (AMD EPYC).", "single points of a free atom or molecule in VASP, in several spin states (r²SCAN) (1 atoms): 30 s on 16 vCPUs (AMD EPYC).", "a leg of a r²SCAN trajectory in VASP, 10 runs (187 atoms): 7,062 to 7,826 s each on 32 vCPUs (AMD EPYC, Intel Xeon).", "single points in VASP (r²SCAN, r²SCAN+rVV10, PBEsol, RPBE), 2 runs (186 to 187 atoms): 1,738 to 2,348 s each on 32 vCPUs (AMD EPYC).", "single points of a free atom or molecule in VASP, in several spin states (r²SCAN, r²SCAN+rVV10, PBEsol, RPBE) (1 atoms): 65 s on 16 vCPUs (AMD EPYC).", "r²SCAN single point in VASP, with Bader's charges by critic2 (186 atoms): 1,355 s on 32 vCPUs (AMD EPYC).", "single points in VASP, with no result as it ran out of memory: 2,728 s on 32 vCPUs (AMD EPYC).", "single points in VASP, with no result as it ran out of memory: 1,329 s on 60 vCPUs (AMD EPYC).", "single points in VASP (r²SCAN, HSE06) (186 atoms): 9,814 s on 32 vCPUs (AMD EPYC).", "single points of a free atom or molecule in VASP, in several spin states (r²SCAN, HSE06) (1 atoms): 119 s on 16 vCPUs (AMD EPYC)."]}